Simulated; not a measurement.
{"subject": "Diffusion of Cl in place of Ru, with one Ru vacancy, along the coincidence interface of RuAl(110) with Ti-terminated TiN(111)", "series": ["Vacancies, alone or with a guest, diffusing along the coincidence interface of RuAl(110) with Ti-terminated TiN(111), in which the moving element changes", "Diffusion of Cl in place of Ru, with one Ru vacancy, along interfaces of RuAl (CsCl type), in which the liner or cap changes"], "method": "Plane-wave PAW r²SCAN, at a cutoff of 510 eV, with no spin–orbit coupling, zero-point energy, tunnelling or entropy. The periodic cell has 303 sites and one defect, 8.9 Å from its images. Its size is fixed, as are the atoms at its second interface, 12.9 Å away through the RuAl and 9.5 Å on the other side. The perfect crystal's cell has 128 sites, and meshes that are about as dense. The perfect crystal's lowest form was also relaxed in r²SCAN in a cell of 432 sites. That changes its lowest energy by -0.16 eV in r²SCAN, and the segregation energies count from there. PBEsol and RPBE take r²SCAN's change. The perfect crystal's barriers are still the smaller cell's. A learned potential proposed the defect's forms and the hops between them, some of several atoms at once, from 4.5 Å into the RuAl, where heights are negative, to 1.0 Å beyond the interface. The guest wasn't tried on the sites of the TiN or inside that, where it may lie lower. An optimiser of ours then relaxed on r²SCAN's forces the forms that might be lowest, and the forms and saddles of the lowest routes, aiming at 0.03 eV/Å, on 3 k-points and with a Gaussian smearing of 0.25 eV. Those runs had no spin. It passed by those of the host's hops that the potential, corrected by the case's DFT results, put about 0.3 eV or more under their route's top. For some lesser hop it found only a path that stays under the route's top, and no saddle. Hops in which atoms pass from site to site in a ring round the cell, or that take an antisite about half its width from the rest of the defect, were left out. Each relaxed hop was traced from end to end, in steps that move no atom by more than about 1 Å, so a short one may have no points but its ends and its top. No frequencies were calculated. Each energy is a single point on 17 k-points, with a search for lower electronic states, extrapolated from a smearing of 0.15 eV. There the program solves a few k-points and interpolates to the rest, and the search's trials take a coarser mesh. The other methods are such single points on r²SCAN's deciding structures, on 17 k-points, scaled to their own volume of RuAl: PBEsol (480 eV, lengths × 0.9975) and RPBE (480 eV, lengths × 1.0131). Lengths, charges and moments are r²SCAN's. A route is a chain of hops that carries Cl on without end, at least partly along the named direction, and its migration barrier is its highest point over that defect's lowest form. A guest and its vacancy or extra atom travel together, within about half the cell's width, so routes on which they part are left out. Of the host's atoms only Ru was sent from site to site, so forms and routes with antisites weren't sought, though any that turned up count. They could raise or lower the barrier. Each migration barrier counts from the lowest state in its own cell, so where the interface binds the mover it can have a higher one than the crystal and still carry more.", "known_errors": "In random cases without a gap, a second search, twice as hard and on another potential, changed the easiest direction's value by 0.03 eV on average (2% of the mean value), and by over 0.1 eV in 4 of 32, and the other direction's by 0.02 eV on average (1% of the mean value), and by over 0.1 eV in 3 of 32. In tests, mostly of metals' grain boundaries, a new search in a cell of about twice the area changed the easiest direction's value by 0.15 eV on average (8% of the mean value), and by over 0.1 eV in 7 of 12, and the other direction's by 0.13 eV on average (6% of the mean value), and by over 0.1 eV in 3 of 11. One ordered boundary or interface at 0 K isn't a real one, which is more disordered and has many routes. ", "lab_check": "This sort missed its lab check, of activation energies along wires' interfaces. Differences between liners or caps were off by 0.39 eV, or 128% of their measured size. Real liners and caps are often amorphous, and ours are crystals.", "clean_interface": {"method": "r²SCAN", "surface_cells_of_wire_and_partner": [13, 21], "angle_between_their_shortest_lattice_vectors_deg": 11.3, "wire_strain_percent": 0, "partner_principal_strains_percent": [1.7, -1.2], "wire_thickness_A": 12.9, "partner_thickness_A": 9.5, "wire_atoms_in_a_full_layer": 26, "wire_atoms_added_at_the_interface": 0, "wires_outer_layers": [{"atoms": 26, "spacing_from_the_partners_first_layer_A": 2.29}], "pairs_across_the_interface": {"Al-N": {"shortest_A": 3.57}, "Al-Ti": {"shortest_A": 2.63, "within_3.37_A": {"pairs_per_nm2": 20.8, "mean_A": 2.97}}, "Ru-N": {"shortest_A": 3.34}, "Ru-Ti": {"shortest_A": 2.37, "within_3.67_A": {"pairs_per_nm2": 28.1, "mean_A": 2.94}}}, "work_of_separation_J_m2": 4.7, "work_of_parting_one_layer_within_the_wire_J_m2": 4.18, "found_by": "learned potentials' searches over translations and the number of the wire's formula units, with the lowest forms relaxed in r²SCAN. The orientation and termination were chosen, and the interface was kept sharp."}, "doubts": ["Some of these results are doubtful; see the notes after them."], "in_the_perfect_crystal": [{"defect": "Cl in place of Ru, with one Ru vacancy", "searched": {"PET-MAD": {"starts": 20, "forms": 4, "paths": 20}, "r²SCAN": {"forms": 3, "paths": 3, "further_tops_looked_at": 4}}, "forms": [{"form": "A", "Cl": {"neighbours_A": {"Al": [2.37, 2.54, 2.73, 2.73, 2.88, 2.89, 3.05], "Ru": [2.57, 2.59]}, "next_atom_beyond_those_A": 3.19, "Voronoi_volume_A3": 15.6, "from_the_nearest_Ru_site_A": 0.54, "Bader_charge_e": -0.94, "moment_muB": 0.02}, "emptiest_Ru_site_before_it_was_emptied": {"neighbours_A": {"Al": [2.58, 2.58, 2.58, 2.58, 2.58, 2.58, 2.58, 2.58], "Ru": [2.98, 2.98, 2.98, 2.98, 2.98, 2.98]}, "next_atom_beyond_those_A": 4.22, "Voronoi_volume_A3": 13.3}, "nearest_atom_to_that_site_now_A": 2.58, "Cl_to_that_A": 2.86, "over_the_lowest_form_eV": {"r²SCAN": 0.0}}, {"form": "B", "Cl": {"neighbours_A": {"Al": [2.41, 2.47, 2.78, 2.79, 2.83, 2.83], "Ru": [2.56, 2.57, 2.98]}, "next_atom_beyond_those_A": 3.1, "Voronoi_volume_A3": 15.0, "from_the_nearest_Ru_site_A": 0.54, "Bader_charge_e": -0.9}, "emptiest_Ru_site_before_it_was_emptied": {"neighbours_A": {"Al": [2.58, 2.58, 2.58, 2.58, 2.58, 2.58, 2.58, 2.58], "Ru": [2.98, 2.98, 2.98, 2.98, 2.98, 2.98]}, "next_atom_beyond_those_A": 4.22, "Voronoi_volume_A3": 13.3}, "nearest_atom_to_that_site_now_A": 2.5, "Cl_to_that_A": 4.76, "over_the_lowest_form_eV": {"r²SCAN": 0.45}}], "main_hops": [{"hop": 1, "between_forms": ["A", "A"], "atoms_that_move_A": [["Cl", 2.74]], "Cl_at_the_top": {"neighbours_A": {"Al": [2.38, 2.38, 2.38, 2.38]}, "next_atom_beyond_those_A": 3.34, "Voronoi_volume_A3": 18.3, "Bader_charge_e": -1.06}, "top_over_its_two_ends_eV": {"r²SCAN": [0.54, 0.54]}, "top_over_the_lowest_form_eV": {"r²SCAN": 0.54}}, {"hop": 2, "between_forms": ["B", "A"], "atoms_that_move_A": [["Ru", 2.97], ["Cl", 0.98]], "Cl_at_the_top": {"neighbours_A": {"Al": [2.38, 2.51, 2.73, 2.79, 2.84, 2.85], "Ru": [2.51, 2.64, 2.84]}, "next_atom_beyond_those_A": 3.09, "Voronoi_volume_A3": 15.1, "Bader_charge_e": -0.91}, "top_over_its_two_ends_eV": {"r²SCAN": [1.84, 2.29]}, "top_over_the_lowest_form_eV": {"r²SCAN": 2.29}}], "lowest_route_in_any_direction": {"hops_in_a_repeat": 7, "repeat_A": 2.98, "highest_hop": 2, "migration_barrier_eV": {"r²SCAN": 2.29, "PBEsol": 2.36, "RPBE": 2.15}}}], "at_the_interface": [{"defect": "Cl in place of Ru, with one Ru vacancy", "searched": {"PET-MAD": {"starts": 292, "forms": 303, "paths": 556}, "r²SCAN": {"forms": 57, "paths": 36, "further_tops_looked_at": 10}}, "forms": [{"form": "A", "Cl": {"height_A": -0.5, "neighbours_A": {"Al": [2.3, 2.74, 2.99], "Ti": [2.37, 2.42, 2.49], "N": [2.79]}, "next_atom_beyond_those_A": 3.34, "Voronoi_volume_A3": 17.3, "from_the_nearest_Ru_site_A": 1.27, "Bader_charge_e": -1.09}, "emptiest_Ru_site_before_it_was_emptied": {"height_A": -1.08, "neighbours_A": {"Ti": [2.4, 2.98], "Al": [2.53, 2.55, 2.57, 2.63, 2.74, 2.75], "Ru": [2.85, 2.88]}, "next_atom_beyond_those_A": 3.09, "Voronoi_volume_A3": 14.3}, "nearest_atom_to_that_site_now_A": 1.91, "Cl_to_that_A": 1.91, "over_the_lowest_form_eV": {"r²SCAN": 0.0}}, {"form": "B", "Cl": {"height_A": -0.47, "neighbours_A": {"Al": [2.32], "Ti": [2.37, 2.44, 2.49]}, "next_atom_beyond_those_A": 2.76, "Voronoi_volume_A3": 17.7, "from_the_nearest_Ru_site_A": 1.2}, "emptiest_Ru_site_before_it_was_emptied": {"height_A": -1.06, "neighbours_A": {"Ti": [2.41, 2.94], "Al": [2.54, 2.55, 2.58, 2.65, 2.73, 2.77], "Ru": [2.85, 2.87]}, "next_atom_beyond_those_A": 3.13, "Voronoi_volume_A3": 14.4}, "nearest_atom_to_that_site_now_A": 2.01, "Cl_to_that_A": 2.01, "over_the_lowest_form_eV": {"r²SCAN": 0.01}}, {"form": "C", "Cl": {"height_A": -0.52, "neighbours_A": {"Ti": [2.34, 2.4, 2.64], "Ru": [2.45], "Al": [2.72, 2.8, 2.94], "N": [2.87]}, "next_atom_beyond_those_A": 3.02, "Voronoi_volume_A3": 15.4, "from_the_nearest_Ru_site_A": 0.63, "Bader_charge_e": -0.92}, "emptiest_Ru_site_before_it_was_emptied": {"height_A": -3.27, "neighbours_A": {"Al": [2.49, 2.57, 2.57, 2.58, 2.58, 2.59, 2.59, 2.6], "Ru": [2.92, 2.96, 3.0, 3.01, 3.03, 3.16]}, "next_atom_beyond_those_A": 4.17, "Voronoi_volume_A3": 13.2}, "nearest_atom_to_that_site_now_A": 2.4, "Cl_to_that_A": 4.89, "over_the_lowest_form_eV": {"r²SCAN": 1.58}}, {"form": "D", "Cl": {"height_A": -0.44, "neighbours_A": {"Ti": [2.34, 2.41, 2.57], "Ru": [2.55], "Al": [2.74, 2.92, 2.96]}, "next_atom_beyond_those_A": 3.1, "Voronoi_volume_A3": 16.0, "from_the_nearest_Ru_site_A": 0.68, "Bader_charge_e": -0.93}, "emptiest_Ru_site_before_it_was_emptied": {"height_A": -1.02, "neighbours_A": {"Ti": [2.4], "Al": [2.5, 2.56, 2.61, 2.65, 2.65, 2.74]}, "next_atom_beyond_those_A": 3.02, "Voronoi_volume_A3": 14.4}, "nearest_atom_to_that_site_now_A": 2.05, "Cl_to_that_A": 4.0, "over_the_lowest_form_eV": {"r²SCAN": 1.86}}, {"form": "E", "Cl": {"height_A": -0.53, "neighbours_A": {"Ti": [2.32, 2.46, 2.57], "Ru": [2.46], "Al": [2.81, 2.82, 2.92], "N": [2.87]}, "next_atom_beyond_those_A": 3.13, "Voronoi_volume_A3": 15.6, "from_the_nearest_Ru_site_A": 0.56, "Bader_charge_e": -0.9}, "emptiest_Ru_site_before_it_was_emptied": {"height_A": -1.03, "neighbours_A": {"Ti": [2.38, 3.06, 3.11], "Al": [2.52, 2.54, 2.61, 2.65, 2.66, 2.74], "Ru": [2.99, 3.03, 3.08, 3.17]}, "next_atom_beyond_those_A": 3.65, "Voronoi_volume_A3": 14.3}, "nearest_atom_to_that_site_now_A": 2.13, "Cl_to_that_A": 4.23, "over_the_lowest_form_eV": {"r²SCAN": 1.87}}, {"form": "F", "Cl": {"height_A": -0.43, "neighbours_A": {"Ti": [2.38, 2.39, 2.45], "Al": [2.53, 2.8, 2.99, 3.06], "Ru": [2.54], "N": [2.83]}, "next_atom_beyond_those_A": 3.45, "Voronoi_volume_A3": 15.7, "from_the_nearest_Ru_site_A": 0.95, "Bader_charge_e": -1.0}, "emptiest_Ru_site_before_it_was_emptied": {"height_A": -0.96, "neighbours_A": {"Al": [2.57, 2.58, 2.64, 2.66, 2.68, 2.7], "Ti": [2.61, 2.64, 2.98], "Ru": [2.97, 3.04, 3.05, 3.14]}, "next_atom_beyond_those_A": 3.59, "Voronoi_volume_A3": 14.3}, "nearest_atom_to_that_site_now_A": 1.94, "Cl_to_that_A": 3.88, "over_the_lowest_form_eV": {"r²SCAN": 2.48}}], "main_hops": [{"hop": 1, "between_forms": ["D", "F"], "atoms_that_move_A": [["Cl", 3.54], ["Al", 1.21]], "Cl_at_the_top": {"height_A": -0.96, "neighbours_A": {"Al": [2.14, 2.17], "Ti": [2.32], "Ru": [2.34]}, "next_atom_beyond_those_A": 3.37, "Voronoi_volume_A3": 18.1, "Bader_charge_e": -1.14}, "top_over_its_two_ends_eV": {"r²SCAN": [2.19, 1.56]}, "top_over_the_lowest_form_eV": {"r²SCAN": 4.05}}, {"hop": 2, "between_forms": ["one that isn't listed", "one that isn't listed"], "atoms_that_move_A": [["Ru", 2.9], ["Al", 2.27]], "Ru_at_the_top": {"height_A": -2.13, "neighbours_A": {"Al": [2.42, 2.43, 2.45, 2.46, 2.48]}, "next_atom_beyond_those_A": 3.23, "Voronoi_volume_A3": 17.0, "Bader_charge_e": -1.9}, "top_over_the_lowest_form_eV": {"r²SCAN": 4.07}}, {"hop": 3, "between_forms": ["C", "E"], "atoms_that_move_A": [["Ru", 3.03]], "Ru_at_the_top": {"height_A": -2.4, "neighbours_A": {"Al": [2.37, 2.38, 2.43, 2.45]}, "next_atom_beyond_those_A": 3.14, "Voronoi_volume_A3": 17.6, "Bader_charge_e": -1.6}, "top_over_its_two_ends_eV": {"r²SCAN": [2.56, 2.27]}, "top_over_the_lowest_form_eV": {"r²SCAN": 4.14}}], "lowest_route_along_[001]": {"highest_hop": 3, "migration_barrier_eV": {"r²SCAN": 4.14, "PBEsol": 3.93, "RPBE": 3.77}}, "lowest_route_along_[1-10]": {"highest_hop": 3, "migration_barrier_eV": {"r²SCAN": 4.14, "PBEsol": 3.93, "RPBE": 3.77}}}], "result": {"in the perfect crystal": {"migration_barrier_eV": {"r²SCAN": 2.29, "PBEsol": 2.36, "RPBE": 2.15}}, "along [001]": {"migration_barrier_eV": {"r²SCAN": 4.14, "PBEsol": 3.93, "RPBE": 3.77}}, "along [1-10]": {"migration_barrier_eV": {"r²SCAN": 4.14, "PBEsol": 3.93, "RPBE": 3.77}}, "segregation_energy_eV_negative_if_bound": {"r²SCAN": -2.1, "PBEsol": -2.25, "RPBE": -2.03}, "easiest_top_over_the_lowest_state_in_the_perfect_crystal_eV": {"r²SCAN": 2.04, "PBEsol": 1.68, "RPBE": 1.74}, "easiest_direction_less_the_perfect_crystal_eV": {"r²SCAN": 1.85, "PBEsol": 1.57, "RPBE": 1.62}, "agreement": "The methods agree on the sign. In r²SCAN, PBEsol and RPBE the migration barrier is higher along the interface. They span 0.28 eV, or 15% of the largest.", "with_the_segregation_energy_counted": {"about": "That difference plus the segregation energy is the change in the activation energy of the flux that this defect carries, while it's dilute and in equilibrium with the perfect crystal. A strongly bound one soon fills its sites, and then gains less. Another defect may carry more.", "easiest_direction_less_the_perfect_crystal_eV": {"r²SCAN": -0.25, "PBEsol": -0.68, "RPBE": -0.41}, "agreement": "The methods agree on the sign. In r²SCAN, PBEsol and RPBE that flux has a lower activation energy along the interface. They span 0.43 eV, or 63% of the largest."}, "log10_rates": {"about": "The common logarithm of (kT/h) exp(−E/kT), per second, with that migration barrier as E. The prefactor is assumed, and entropies and correlation are left out, so it may be off by a few powers of ten. It's for a defect that is already there.", "at_100_C": {"easiest direction": {"r²SCAN": -43.0, "PBEsol": -40.2, "RPBE": -38.0, "spread": 5.0}, "perfect crystal": {"r²SCAN": -18.0, "PBEsol": -19.0, "RPBE": -16.1, "spread": 2.9}}, "at_400_C": {"easiest direction": {"r²SCAN": -17.8, "PBEsol": -16.3, "RPBE": -15.1, "spread": 2.7}, "perfect crystal": {"r²SCAN": -4.0, "PBEsol": -4.5, "RPBE": -2.9, "spread": 1.6}}}}, "structures": {"of": "Cl in place of Ru, with one Ru vacancy, at the interface, relaxed in r²SCAN", "cell_A": [[-2.9827, 8.4365, 0.0], [-17.8964, -4.2182, 0.0], [0.049, 0.2962, 22.4024]], "interface_at_z_A": 11.2, "symbols": "Al Al Al Al Al Al Al Al Al Al Al Al Al N N N N N N N N N N N N N N N N N N N N N Ti Ti Ti Ti Ti Ti Ti Ti Ti Ti Ti Ti Ti Ti Ti Ti Ti Ti Ti Ti Ti Ru Ru Ru Ru Ru Ru Ru Ru Ru Ru Ru Ru Ru Al Al Al Al Al Al Al Al Al Al Al Al Al Al Al Al Al Al Al Al Al Al Al Al Al Al Al Al Al Al Al Al Al Al Al Al Al Al Al Al Al Al Al Al Al Al Al Al Al Al Al Al Al Al Al Al Al Al Al Al Al Al Al Al Al Ti Ti Ti Ti Ti Ti Ti Ti Ti Ti Ti Ti Ti Ti Ti Ti Ti Ti Ti Ti Ti N N N N N N N N N N N N N N N N N N N N N Ti Ti Ti Ti Ti Ti Ti Ti Ti Ti Ti Ti Ti Ti Ti Ti Ti Ti Ti Ti Ti N N N N N N N N N N N N N N N N N N N N N Ti Ti Ti Ti Ti Ti Ti Ti Ti Ti Ti Ti Ti Ti Ti Ti Ti Ti Ti Ti Ti Ru Ru Ru Ru Ru Ru Ru Ru Ru Ru Ru Ru Ru Ru Ru Ru Ru Ru Ru Ru Ru Ru Ru Ru Ru Ru Ru Ru Ru Ru Ru Ru Ru Ru Ru Ru Ru Ru Ru Ru Ru Ru Ru Ru Ru Ru Ru Ru Ru Ru Ru Ru Ru Ru Ru Ru Ru Ru Ru Ru Ru Ru Ru Cl", "lowest_form_A": [[4.03, -1.59, 21.94], [6.95, -5.81, 21.9], [7.13, -1.67, 21.92], [10.02, -5.96, 21.93], [10.15, -1.69, 21.92], [10.09, 2.45, 22.09], [13.08, -1.67, 21.99], [12.99, 2.6, 22.22], [15.88, -1.57, 22.02], [15.89, 2.76, 22.1], [18.79, -1.5, 21.97], [0.96, -1.46, 21.97], [3.88, -5.7, 21.92], [9.23, -0.11, 18.36], [12.22, -0.7, 18.42], [15.25, -1.31, 18.45], [4.32, -1.76, 18.39], [7.28, -2.34, 18.38], [10.26, -2.91, 18.4], [13.26, -3.51, 18.44], [16.29, -4.15, 18.46], [17.26, 0.86, 18.39], [2.36, -3.97, 18.36], [5.34, -4.56, 18.34], [8.31, -5.13, 18.35], [11.27, -5.74, 18.42], [11.25, 2.1, 18.47], [14.26, 1.48, 18.45], [18.28, -1.94, 18.45], [3.39, -6.77, 18.4], [6.34, -7.37, 18.36], [6.27, 0.48, 18.34], [16.31, 3.66, 18.43], [1.38, -1.17, 18.41], [7.88, 1.0, 19.54], [10.84, 0.4, 19.61], [13.87, -0.18, 19.61], [3.0, -0.6, 19.55], [5.92, -1.18, 19.51], [8.88, -1.78, 19.5], [11.91, -2.39, 19.59], [14.98, -3.02, 19.61], [15.96, 1.95, 19.55], [18.94, 1.32, 19.56], [4.02, -3.47, 19.6], [6.99, -4.0, 19.59], [9.95, -4.54, 19.56], [12.9, -5.14, 19.56], [12.93, 2.61, 19.59], [16.93, -0.79, 19.58], [20.0, -1.41, 19.52], [5.09, -6.22, 19.53], [7.98, -6.8, 19.52], [18.03, -3.61, 19.62], [17.98, 4.23, 19.57], [2.46, -3.58, 21.7], [2.43, 0.59, 21.65], [5.5, -3.69, 21.69], [5.54, 0.42, 21.64], [8.54, -3.8, 21.67], [8.69, 0.41, 21.73], [11.52, -3.85, 21.67], [11.71, 0.44, 21.82], [14.39, -3.86, 21.79], [14.58, 0.6, 21.77], [17.24, -3.67, 21.85], [17.43, 0.62, 21.72], [20.23, -3.58, 21.75], [3.95, 0.22, 1.48], [6.96, -4.03, 1.48], [6.98, 0.16, 1.5], [9.96, -4.06, 1.5], [9.98, 0.15, 1.6], [12.91, -4.04, 1.6], [12.96, 0.18, 1.67], [15.84, -4.0, 1.68], [15.89, 0.23, 1.62], [18.81, -3.95, 1.62], [18.82, 0.26, 1.54], [3.9, -8.17, 1.52], [3.92, -3.97, 1.5], [6.92, -6.12, 3.63], [6.93, -1.91, 3.65], [9.92, -6.14, 3.67], [9.93, -1.91, 3.7], [9.89, 2.3, 3.79], [12.89, -1.91, 3.77], [12.89, 2.31, 3.84], [15.86, -1.9, 3.78], [15.88, 2.33, 3.81], [18.83, -1.89, 3.73], [0.94, -1.88, 3.71], [3.91, -6.11, 3.65], [3.93, -1.9, 3.64], [6.9, -4.01, 5.63], [6.9, 0.21, 5.75], [9.91, -4.0, 5.71], [9.86, 0.22, 5.82], [12.86, -4.0, 5.84], [12.86, 0.21, 5.87], [15.85, -4.01, 5.87], [15.86, 0.2, 5.86], [18.85, -4.03, 5.83], [18.84, 0.19, 5.79], [0.94, 0.19, 5.74], [3.88, -4.02, 5.66], [3.93, 0.21, 5.69], [6.85, -1.83, 7.82], [9.82, -6.09, 7.94], [9.81, -1.84, 7.92], [9.82, 2.37, 8.02], [12.81, -1.87, 8.01], [12.84, 2.32, 8.03], [15.85, -1.92, 8.03], [15.88, 2.27, 8.01], [18.88, -1.97, 7.97], [0.96, -1.97, 7.95], [3.96, -6.18, 7.87], [3.89, -1.95, 7.88], [6.89, -6.12, 7.73], [6.75, 0.29, 9.94], [9.69, -3.92, 9.81], [9.72, 0.29, 10.01], [12.8, -3.89, 9.98], [12.73, 0.24, 10.01], [15.9, -4.04, 10.02], [15.83, 0.17, 9.98], [18.98, -4.15, 9.98], [18.9, 0.06, 9.95], [1.08, 0.12, 9.89], [3.95, -4.15, 9.8], [3.92, 0.03, 9.83], [6.84, -3.81, 9.57], [12.95, 2.61, 12.34], [15.91, 2.08, 12.31], [18.89, 1.5, 12.36], [8.04, 1.0, 12.34], [11.05, 0.4, 12.43], [14.01, -0.19, 12.41], [16.94, -0.78, 12.36], [19.87, -1.39, 12.34], [3.03, -0.62, 12.35], [6.08, -1.19, 12.31], [9.1, -1.79, 12.31], [12.06, -2.36, 12.38], [14.94, -3.0, 12.4], [17.83, -3.6, 12.38], [17.86, 4.25, 12.37], [4.0, -3.34, 12.37], [7.01, -3.95, 12.33], [10.12, -4.63, 12.39], [13.01, -5.28, 12.37], [4.93, -6.22, 12.3], [8.07, -6.84, 12.34], [12.65, 0.96, 13.54], [15.61, 0.38, 13.53], [18.56, -0.22, 13.51], [7.72, -0.68, 13.51], [10.7, -1.26, 13.56], [13.67, -1.85, 13.59], [16.59, -2.44, 13.56], [19.53, -3.05, 13.5], [2.68, -2.25, 13.53], [5.69, -2.86, 13.48], [8.7, -3.47, 13.46], [11.68, -4.06, 13.52], [14.61, -4.68, 13.57], [14.59, 3.18, 13.57], [17.57, 2.59, 13.55], [3.66, -5.06, 13.46], [6.67, -5.68, 13.49], [9.69, -6.29, 13.49], [9.68, 1.53, 13.53], [1.68, 0.55, 13.44], [4.71, -0.06, 13.46], [11.32, 2.08, 14.74], [14.28, 1.5, 14.73], [17.26, 0.91, 14.71], [6.34, 0.48, 14.7], [9.34, -0.12, 14.74], [12.33, -0.71, 14.77], [15.29, -1.32, 14.76], [18.26, -1.92, 14.72], [1.37, -1.1, 14.7], [4.37, -1.73, 14.68], [7.36, -2.35, 14.67], [10.33, -2.93, 14.71], [13.29, -3.53, 14.75], [16.25, -4.13, 14.77], [16.26, 3.71, 14.74], [2.34, -3.92, 14.7], [5.33, -4.56, 14.67], [8.33, -5.15, 14.67], [11.33, -5.76, 14.71], [3.34, -6.75, 14.67], [6.32, -7.35, 14.66], [10.97, 0.43, 15.99], [13.95, -0.17, 16.0], [16.93, -0.79, 15.98], [6.0, -1.2, 15.92], [8.98, -1.8, 15.94], [11.96, -2.39, 15.99], [14.94, -2.99, 16.01], [17.92, -3.6, 15.99], [18.92, 1.42, 15.95], [4.01, -3.42, 15.92], [6.99, -4.01, 15.91], [9.97, -4.61, 15.94], [12.96, -5.2, 15.99], [12.96, 2.64, 16.01], [15.94, 2.03, 15.98], [19.92, -1.4, 15.95], [5.01, -6.23, 15.92], [7.99, -6.82, 15.91], [7.99, 1.02, 15.95], [17.93, 4.23, 15.95], [3.02, -0.59, 15.93], [9.62, 1.56, 17.23], [12.59, 0.98, 17.26], [15.58, 0.35, 17.24], [4.65, -0.06, 17.16], [7.62, -0.66, 17.16], [10.61, -1.25, 17.2], [13.61, -1.86, 17.24], [16.62, -2.46, 17.27], [17.61, 2.54, 17.21], [2.69, -2.3, 17.2], [5.66, -2.88, 17.19], [8.62, -3.46, 17.19], [11.6, -4.05, 17.22], [14.61, -4.67, 17.25], [14.62, 3.16, 17.25], [18.57, -0.28, 17.21], [3.68, -5.1, 17.17], [6.68, -5.68, 17.15], [9.65, -6.27, 17.18], [19.6, -3.08, 17.23], [1.69, 0.54, 17.2], [2.43, -1.86, 1.55], [5.42, -6.1, 1.52], [5.47, -1.91, 1.53], [8.44, -6.16, 1.52], [8.48, -1.94, 1.55], [11.44, -6.18, 1.6], [11.45, -1.94, 1.6], [11.42, 2.27, 1.74], [14.4, -1.91, 1.65], [14.4, 2.34, 1.74], [17.35, -1.86, 1.63], [17.35, 2.38, 1.64], [2.41, -6.06, 1.58], [2.44, 0.22, 3.61], [5.42, -4.01, 3.58], [5.44, 0.2, 3.6], [8.43, -4.02, 3.6], [8.42, 0.19, 3.67], [11.41, -4.03, 3.67], [11.4, 0.19, 3.74], [14.37, -4.02, 3.75], [14.39, 0.21, 3.76], [17.35, -4.0, 3.75], [17.35, 0.22, 3.71], [20.33, -3.99, 3.68], [2.41, -3.99, 3.63], [5.4, -6.13, 5.72], [5.4, -1.9, 5.73], [8.42, -6.11, 5.74], [8.39, -1.88, 5.76], [11.36, -6.11, 5.85], [11.37, -1.88, 5.85], [11.36, 2.33, 5.91], [14.36, -1.9, 5.9], [14.37, 2.31, 5.91], [17.35, -1.92, 5.88], [17.36, 2.29, 5.86], [2.43, -6.14, 5.8], [2.43, -1.92, 5.78], [5.38, -4.02, 7.7], [5.36, 0.21, 7.86], [8.36, -3.98, 7.74], [8.32, 0.27, 7.94], [11.31, -3.97, 7.92], [11.31, 0.25, 7.98], [14.33, -3.99, 8.0], [14.33, 0.2, 7.98], [17.37, -4.05, 7.98], [17.36, 0.15, 7.96], [20.37, -4.07, 7.91], [2.44, -4.08, 7.86], [2.45, 0.17, 7.83], [5.28, -2.03, 10.16], [8.18, -1.84, 10.11], [11.21, -5.95, 10.28], [11.16, -1.85, 10.2], [11.29, 2.39, 10.26], [14.32, -1.84, 10.28], [14.36, 2.28, 10.23], [17.44, -2.0, 10.26], [17.4, 2.17, 10.21], [2.63, -6.26, 10.14], [2.41, -1.99, 10.19], [6.7, -5.81, 10.7]], "top_of_the_easiest_route_A": [[4.03, -1.59, 21.94], [6.95, -5.81, 21.9], [7.13, -1.67, 21.92], [10.02, -5.96, 21.93], [10.15, -1.69, 21.92], [10.09, 2.45, 22.09], [13.08, -1.67, 21.99], [12.99, 2.6, 22.22], [15.88, -1.57, 22.02], [15.89, 2.76, 22.1], [18.79, -1.5, 21.97], [0.96, -1.46, 21.97], [3.88, -5.7, 21.92], [9.23, -0.11, 18.36], [12.22, -0.7, 18.42], [15.25, -1.31, 18.45], [4.32, -1.76, 18.39], [7.28, -2.34, 18.38], [10.26, -2.91, 18.4], [13.26, -3.51, 18.44], [16.29, -4.15, 18.46], [17.26, 0.86, 18.39], [2.36, -3.97, 18.36], [5.34, -4.56, 18.34], [8.31, -5.13, 18.35], [11.27, -5.74, 18.42], [11.25, 2.1, 18.47], [14.26, 1.48, 18.45], [18.28, -1.94, 18.45], [3.39, -6.77, 18.4], [6.34, -7.37, 18.36], [6.27, 0.48, 18.34], [16.31, 3.66, 18.43], [1.38, -1.17, 18.41], [7.88, 1.0, 19.54], [10.84, 0.4, 19.61], [13.87, -0.18, 19.61], [3.0, -0.6, 19.55], [5.92, -1.18, 19.51], [8.88, -1.78, 19.5], [11.91, -2.39, 19.59], [14.98, -3.02, 19.61], [15.96, 1.95, 19.55], [18.94, 1.32, 19.56], [4.02, -3.47, 19.6], [6.99, -4.0, 19.59], [9.95, -4.54, 19.56], [12.9, -5.14, 19.56], [12.93, 2.61, 19.59], [16.93, -0.79, 19.58], [20.0, -1.41, 19.52], [5.09, -6.22, 19.53], [7.98, -6.8, 19.52], [18.03, -3.61, 19.62], [17.98, 4.23, 19.57], [2.46, -3.58, 21.7], [2.43, 0.59, 21.65], [5.5, -3.69, 21.69], [5.54, 0.42, 21.64], [8.54, -3.8, 21.67], [8.69, 0.41, 21.73], [11.52, -3.85, 21.67], [11.71, 0.44, 21.82], [14.39, -3.86, 21.79], [14.58, 0.6, 21.77], [17.24, -3.67, 21.85], [17.43, 0.62, 21.72], [20.23, -3.58, 21.75], [3.96, 0.22, 1.49], [6.97, -4.03, 1.49], [6.99, 0.16, 1.5], [9.96, -4.06, 1.51], [9.99, 0.15, 1.6], [12.91, -4.04, 1.6], [12.96, 0.19, 1.66], [15.85, -3.99, 1.67], [15.9, 0.24, 1.62], [18.83, -3.94, 1.63], [18.84, 0.27, 1.55], [3.91, -8.17, 1.54], [3.93, -3.97, 1.51], [6.98, -6.12, 3.6], [6.96, -1.9, 3.64], [9.93, -6.13, 3.68], [9.94, -1.9, 3.7], [9.91, 2.31, 3.78], [12.91, -1.9, 3.76], [12.91, 2.33, 3.84], [15.86, -1.87, 3.74], [15.88, 2.36, 3.8], [18.85, -1.86, 3.72], [0.97, -1.86, 3.71], [3.93, -6.09, 3.66], [3.94, -1.89, 3.66], [6.92, -3.99, 5.7], [6.94, 0.23, 5.74], [9.92, -3.99, 5.75], [9.9, 0.23, 5.8], [12.89, -3.99, 5.84], [12.89, 0.24, 5.86], [15.87, -4.0, 5.88], [15.86, 0.24, 5.85], [18.86, -3.96, 5.85], [18.82, 0.23, 5.77], [0.98, 0.24, 5.77], [3.98, -3.99, 5.68], [3.96, 0.2, 5.71], [6.88, -1.87, 7.84], [9.9, -6.07, 7.91], [9.84, -1.84, 7.92], [9.88, 2.38, 8.01], [12.86, -1.85, 8.01], [12.87, 2.35, 8.01], [15.87, -1.88, 7.99], [15.88, 2.35, 8.01], [18.68, -1.8, 7.82], [0.97, -1.9, 7.94], [4.17, -6.08, 7.66], [3.96, -1.89, 7.77], [6.97, -6.09, 7.81], [6.84, 0.29, 9.92], [9.79, -3.84, 9.82], [9.74, 0.28, 10.0], [12.87, -3.87, 9.98], [12.75, 0.24, 10.0], [15.92, -4.04, 10.03], [15.87, 0.18, 9.98], [18.82, -4.25, 10.14], [18.84, 0.06, 9.91], [1.29, -0.15, 10.05], [3.77, -4.67, 9.86], [4.16, 0.28, 9.87], [6.86, -4.04, 9.74], [12.92, 2.61, 12.34], [15.89, 2.07, 12.33], [18.88, 1.5, 12.34], [8.02, 1.0, 12.32], [11.04, 0.4, 12.42], [14.0, -0.2, 12.4], [16.94, -0.79, 12.35], [19.86, -1.38, 12.28], [3.02, -0.54, 12.41], [6.08, -1.21, 12.32], [9.08, -1.78, 12.3], [12.04, -2.38, 12.38], [14.92, -3.02, 12.4], [17.8, -3.6, 12.44], [17.84, 4.22, 12.39], [4.02, -3.38, 12.37], [7.03, -3.99, 12.35], [10.03, -4.68, 12.36], [12.96, -5.28, 12.36], [4.94, -6.21, 12.34], [7.96, -6.82, 12.32], [12.64, 0.95, 13.54], [15.61, 0.37, 13.52], [18.58, -0.23, 13.47], [7.71, -0.68, 13.51], [10.69, -1.27, 13.55], [13.65, -1.85, 13.58], [16.57, -2.44, 13.55], [19.52, -3.05, 13.48], [2.68, -2.26, 13.52], [5.69, -2.86, 13.48], [8.69, -3.48, 13.45], [11.65, -4.08, 13.5], [14.6, -4.69, 13.57], [14.58, 3.17, 13.58], [17.58, 2.58, 13.55], [3.63, -5.06, 13.48], [6.64, -5.68, 13.46], [9.66, -6.31, 13.48], [9.66, 1.53, 13.52], [1.65, 0.55, 13.5], [4.7, -0.08, 13.48], [11.3, 2.08, 14.74], [14.27, 1.49, 14.73], [17.25, 0.9, 14.71], [6.32, 0.47, 14.69], [9.32, -0.13, 14.73], [12.31, -0.72, 14.77], [15.28, -1.33, 14.76], [18.26, -1.92, 14.71], [1.36, -1.11, 14.72], [4.35, -1.74, 14.69], [7.35, -2.36, 14.67], [10.32, -2.94, 14.69], [13.27, -3.54, 14.75], [16.24, -4.13, 14.79], [16.26, 3.71, 14.74], [2.33, -3.94, 14.68], [5.32, -4.55, 14.68], [8.32, -5.15, 14.68], [11.31, -5.76, 14.7], [3.31, -6.75, 14.67], [6.32, -7.35, 14.68], [10.96, 0.42, 15.98], [13.94, -0.18, 16.0], [16.93, -0.79, 15.98], [5.99, -1.21, 15.92], [8.97, -1.8, 15.94], [11.96, -2.4, 15.98], [14.93, -2.99, 16.01], [17.92, -3.6, 15.99], [18.92, 1.41, 15.95], [4.0, -3.42, 15.93], [6.98, -4.02, 15.92], [9.97, -4.61, 15.94], [12.95, -5.21, 15.98], [12.95, 2.63, 16.01], [15.93, 2.02, 15.98], [19.91, -1.4, 15.94], [5.0, -6.23, 15.93], [7.98, -6.82, 15.92], [7.98, 1.01, 15.94], [17.92, 4.23, 15.96], [3.01, -0.6, 15.94], [9.62, 1.56, 17.23], [12.58, 0.98, 17.26], [15.58, 0.35, 17.24], [4.65, -0.06, 17.16], [7.62, -0.66, 17.15], [10.61, -1.26, 17.19], [13.61, -1.86, 17.24], [16.61, -2.46, 17.27], [17.61, 2.53, 17.21], [2.69, -2.3, 17.2], [5.66, -2.87, 17.2], [8.62, -3.46, 17.18], [11.6, -4.05, 17.22], [14.6, -4.67, 17.24], [14.62, 3.16, 17.25], [18.57, -0.28, 17.2], [3.68, -5.1, 17.17], [6.67, -5.68, 17.16], [9.64, -6.28, 17.17], [19.59, -3.08, 17.23], [1.69, 0.54, 17.2], [2.45, -1.85, 1.56], [5.42, -6.09, 1.52], [5.48, -1.91, 1.54], [8.46, -6.15, 1.51], [8.49, -1.94, 1.55], [11.44, -6.18, 1.6], [11.46, -1.94, 1.6], [11.43, 2.28, 1.74], [14.4, -1.9, 1.64], [14.41, 2.36, 1.74], [17.36, -1.85, 1.62], [17.36, 2.39, 1.63], [2.43, -6.05, 1.57], [2.46, 0.24, 3.63], [5.46, -4.0, 3.59], [5.46, 0.2, 3.61], [8.45, -4.01, 3.62], [8.44, 0.2, 3.66], [11.42, -4.02, 3.68], [11.42, 0.2, 3.74], [14.38, -4.01, 3.75], [14.4, 0.23, 3.74], [17.36, -3.98, 3.75], [17.36, 0.25, 3.71], [20.35, -3.97, 3.72], [2.44, -3.99, 3.65], [5.5, -6.11, 5.66], [5.45, -1.89, 5.73], [8.44, -6.1, 5.75], [8.42, -1.88, 5.77], [11.4, -6.09, 5.84], [11.4, -1.87, 5.85], [11.39, 2.34, 5.9], [14.37, -1.88, 5.88], [14.4, 2.35, 5.91], [17.32, -1.89, 5.81], [17.36, 2.37, 5.86], [2.45, -6.1, 5.82], [2.43, -1.91, 5.81], [5.38, -3.99, 7.86], [5.43, 0.22, 7.84], [8.39, -3.96, 7.8], [8.38, 0.26, 7.91], [11.38, -3.94, 7.92], [11.35, 0.26, 7.96], [14.39, -3.97, 7.99], [14.36, 0.23, 7.98], [17.42, -4.0, 8.01], [17.35, 0.28, 7.94], [2.46, -4.11, 7.83], [2.45, 0.2, 7.88], [5.27, -2.04, 10.12], [8.46, -5.96, 10.12], [8.14, -1.85, 10.12], [11.35, -5.97, 10.25], [11.2, -1.82, 10.19], [11.34, 2.38, 10.25], [14.38, -1.82, 10.27], [14.36, 2.23, 10.22], [17.5, -2.03, 10.19], [17.42, 2.23, 10.21], [2.55, -7.37, 8.8], [5.56, -6.32, 10.04], [2.96, -2.12, 10.67]]}, "notes_on_the_results": {"doubts": ["For Cl in place of Ru, with one Ru vacancy, at the interface: its route along [001] passes a form with an atom on another element's site, and such routes weren't sought systematically.", "For Cl in place of Ru, with one Ru vacancy, at the interface: its route along [1-10] passes a form with an atom on another element's site, and such routes weren't sought systematically."]}, "run_times": ["search for forms and paths on the learned potential PET-MAD (302 atoms): 11,412 s on 16 vCPUs (Intel Xeon).", "r²SCAN relaxations of forms, paths and saddles in the DFT code, 49 runs (302 atoms): 16 to 255 s each on one H100.", "force constants on the learned potential PET-MAD, from which DFT's optimiser starts, 42 runs (302 atoms): 88 to 647 s each on 8 vCPUs (AMD EPYC, Intel Xeon).", "search for forms and paths on the learned potential PET-MAD, 16 runs (127 to 302 atoms): 3 to 1,210 s each on 8 vCPUs (AMD EPYC, Intel Xeon).", "r²SCAN relaxations of forms, paths and saddles in the DFT code (302 atoms): 11,107 s on 16 vCPUs (Intel Xeon Platinum 8259CL).", "r²SCAN single point, with a search for lower electronic states, in the DFT code, 16 runs (127 to 432 atoms): 38 to 194 s each on one H100.", "PBEsol stresses of the perfect crystal, for its lattice, in the DFT code (2 atoms): 5 s on 16 vCPUs (AMD EPYC).", "PBEsol single point, with a search for lower electronic states, in the DFT code, 5 runs (127 to 302 atoms): 22 to 55 s each on one H100.", "RPBE stresses of the perfect crystal, for its lattice, in the DFT code (2 atoms): 5 s on 16 vCPUs (AMD EPYC).", "RPBE single point, with a search for lower electronic states, in the DFT code, 5 runs (127 to 302 atoms): 23 to 42 s each on one H100.", "r²SCAN single point, with a search for lower electronic states, in the DFT code, 2 runs (128 to 303 atoms): 28 to 91 s each on one H200.", "PBEsol single point, with a search for lower electronic states, in the DFT code, 2 runs (128 to 303 atoms): 22 to 64 s each on one H200.", "RPBE single point, with a search for lower electronic states, in the DFT code, 2 runs (128 to 303 atoms): 21 to 47 s each on one H200.", "r²SCAN relaxations of forms, paths and saddles in the DFT code, 7 runs (127 atoms): 468 to 1,180 s each on 8 vCPUs (AMD EPYC, AMD EPYC 9755).", "r²SCAN single point, with a search for lower electronic states, in the DFT code (128 atoms): 307 s on 16 vCPUs (AMD EPYC).", "r²SCAN relaxation (127 atoms): 116 s on 8 vCPUs (Intel Xeon).", "r²SCAN relaxation (431 atoms): 17 s on one H100."]}